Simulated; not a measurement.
{"property": "energy of slip along a plane", "host": "Ag3Sn", "host_structure": "D0a", "slip": "slip by [0 1 0] on (0 0 1)", "series": ["The slip by [0 1 0] on (0 0 1) in D0a crystals", "Slip in D0a Ag3Sn"], "definition": "It's the generalised stacking-fault energy: the excess over the perfect crystal, for each unit of area, as the crystal above a plane slips on that below. Its highest value is the unstable fault energy, and isn't a dislocation's Peierls barrier. On the straight path the atoms and the cell relax only along the normal. Its second half mirrors its first. On the free path they also relax sideways, at right angles to the vector. No atom relaxes along the vector, and the plane keeps its smallest cell, so a lower route may exist. This slip was chosen for its wide gap and short vector, and needn't be one that the crystal uses. Where the plane has unlike gaps between its layers of atoms, the curve is for one of them, which the structure shows.", "method": "r²SCAN, with plane waves and PAW, in a leaning periodic cell of 32 atoms with no vacuum, and one slip plane in its 21 Å. The learned potential PET-MAD mapped 187 shifts, up to 1.7 Å to either side of the straight path, in each of 3 gaps between atomic planes, and chose the gap. Its lowest route gave the free path's starts. The plane waves faded out smoothly about a cutoff of 420 eV, with Gaussian smearing of 0.2 eV, and energies are taken to zero width. It was relaxed on 7×6×2 (generalised) k-points, and its energy is on 12×9×2 (generalised). The DFT code's search for lower electronic states ran on each final structure, on the coarser mesh, and included magnetic ones. PBEsol, RPBE and LDA repeated the highest points as single points on r²SCAN's structures, at 330, 330 and 330 eV. The structures were scaled by 0.988 for PBEsol, 1.025 for RPBE and 0.976 for LDA, which brings the pure host to that functional's own volume. There is no spin–orbit coupling, and no vibration or temperature. Neighbours are listed out to 3.60 Å, or to 1.22 times the nearest one's distance if that is more.", "known_errors": "The energy of slip hasn't been checked against measurements. Cells half as long again moved six curves' tops by 0.3% on average. A search on a wider grid, with about four times the points, found no lower unbroken path for any of 20 curves drawn at random.", "geometry_r2SCAN": {"vector_in_the_printed_cells_ang": [-4.806, 0.0, 0.0], "its_length_ang": 4.806, "gap_between_the_atomic_planes_ang": 1.697}, "straight_path": {"highest_energy_mJ_per_m2": {"r2SCAN": 738, "PBEsol": 868, "RPBE": 584, "LDA": 912}, "agreement": "The methods agree on the sign. They span 328, or 42% of their mean size.", "its_share_of_the_vector": 0.5, "steepest_slope_r2SCAN_GPa": 5.18, "curve_r2SCAN": {"share_of_the_vector": [0.062, 0.125, 0.188, 0.25, 0.312, 0.375, 0.438, 0.5], "energy_mJ_per_m2": [64.2, 204, 358, 500, 610, 685, 727, 738], "restoring_stress_GPa": [3.86, 5.1, 5.0, 4.27, 3.1, 1.92, 0.91, 0.0], "expansion_along_the_normal_ang": [0.02, 0.08, 0.17, 0.27, 0.4, 0.51, 0.58, 0.6], "shortest_distance_across_the_plane_ang": ["Ag–Ag 2.78", "Ag–Ag 2.72", "Ag–Ag 2.70", "Ag–Ag 2.71", "Ag–Ag 2.72", "Ag–Ag 2.73", "Ag–Ag 2.74", "Ag–Ag 2.74"]}, "at_the_highest_point_r2SCAN": {"on_the_coarser_mesh_mJ_per_m2": 726, "nearest_inequivalent_atoms": [{"element": "Ag", "height_ang": -4.59, "neighbours_ang": "2 Ag at 2.920, 2 Sn at 2.931, 1 Ag at 2.984, 2 Ag at 3.002, 1 Ag at 3.011, 1 Sn at 3.014, 1 Ag at 3.021, 1 Ag at 3.078, 1 Sn at 3.190", "bader_charge_e": -0.1}, {"element": "Ag", "height_ang": -3.9, "neighbours_ang": "2 Ag at 2.906, 4 Ag at 2.920, 2 Ag at 2.946, 2 Sn at 3.016, 2 Sn at 3.206", "bader_charge_e": -0.05}, {"element": "Sn", "height_ang": -3.85, "neighbours_ang": "2 Ag at 2.902, 4 Ag at 2.931, 2 Ag at 2.956, 2 Ag at 3.016, 2 Ag at 3.091", "bader_charge_e": 0.28}, {"element": "Ag", "height_ang": -1.91, "neighbours_ang": "4 Ag at 2.888, 2 Sn at 3.018, 2 Ag at 3.078, 2 Sn at 3.091", "bader_charge_e": -0.06}, {"element": "Sn", "height_ang": -1.78, "neighbours_ang": "4 Ag at 2.865, 2 Ag at 3.018, 2 Ag at 3.190, 2 Ag at 3.206", "bader_charge_e": 0.24}, {"element": "Ag", "height_ang": -1.37, "neighbours_ang": "1 Ag at 2.744, 2 Sn at 2.865, 2 Ag at 2.888, 1 Sn at 2.902, 1 Ag at 2.946, 1 Ag at 3.011, 1 Ag at 3.021", "bader_charge_e": -0.11}], "cell_ang": [[4.806, 0.0, 0.0], [0.0, 6.031, 0.0], [-2.403, 0.0, 21.397]], "atoms_ang": ["Ag 0.000 1.510 1.045", "Ag 0.000 4.521 1.045", "Ag 2.403 0.000 1.858", "Sn 2.403 3.016 1.890", "Sn 0.000 0.000 3.683", "Ag 0.000 3.016 3.716", "Ag 2.403 1.505 4.492", "Ag 2.403 4.526 4.492", "Ag 0.000 1.510 6.292", "Ag 0.000 4.521 6.292", "Ag 2.403 0.000 6.978", "Sn 2.403 3.016 7.033", "Sn 0.000 0.000 9.101", "Ag 0.000 3.016 8.977", "Ag 2.403 1.505 9.510", "Ag 2.403 4.526 9.510", "Ag 2.403 1.510 12.255", "Ag 2.403 4.521 12.255", "Ag 0.000 0.000 12.789", "Sn 0.000 3.016 12.664", "Sn 2.403 0.000 14.733", "Ag 2.403 3.016 14.787", "Ag 0.000 1.505 15.474", "Ag 0.000 4.526 15.474", "Ag 2.403 1.510 17.273", "Ag 2.403 4.521 17.273", "Ag 0.000 0.000 18.050", "Sn 0.000 3.016 18.082", "Sn 2.403 0.000 19.875", "Ag 2.403 3.016 19.907", "Ag 0.000 1.505 20.720", "Ag 0.000 4.526 20.720"]}}, "free_path": "It leapt 1.5 Å sideways between two points, past a ridge that wasn't calculated, so it gives no barrier.", "perfect_crystal_r2SCAN": {"space_group": "Pmmn (59)", "unstrained_cell_to_which_the_indices_refer": {"a_ang": 6.031, "b_ang": 4.806, "c_ang": 5.199, "alpha": 90.0, "beta": 90.0, "gamma": 90.0}, "bulk_modulus_at_fixed_shape_and_sites_GPa": 89, "atoms": [{"element": "Ag", "neighbours_ang": "2 Ag at 2.942, 1 Ag at 2.956, 2 Ag at 2.962, 2 Sn at 2.967, 1 Sn at 2.981, 1 Ag at 3.011, 1 Ag at 3.021, 1 Sn at 3.032, 1 Ag at 3.052", "bader_charge_e": -0.08}, {"element": "Ag", "neighbours_ang": "2 Ag at 2.956, 4 Ag at 2.962, 2 Sn at 2.992, 2 Sn at 3.016, 2 Ag at 3.052", "bader_charge_e": -0.07}, {"element": "Sn", "neighbours_ang": "4 Ag at 2.967, 2 Ag at 2.981, 2 Ag at 2.992, 2 Ag at 3.016, 2 Ag at 3.032", "bader_charge_e": 0.24}]}, "run_times": ["r²SCAN relaxation of the perfect crystal, in the DFT code (8 atoms): 128 s on 8 vCPUs (AMD EPYC).", "a search of paths of slip on the learned potential PET-MAD (24 atoms): 150 s on 16 vCPUs (AMD EPYC).", "r²SCAN single points of the perfect crystal, in the DFT code (32 atoms): 540 s on 8 vCPUs (Intel Xeon).", "r²SCAN relaxations and single points along a slip, in the DFT code, 24 runs (32 atoms): 199 to 2,439 s each on 16 vCPUs (AMD EPYC, Intel Xeon).", "PBEsol search for the perfect crystal's volume, in the DFT code (8 atoms): 130 s on 8 vCPUs (Intel Xeon).", "PBEsol single points on r²SCAN's structures, in the DFT code (32 atoms): 1,046 s on 16 vCPUs (Intel Xeon).", "RPBE search for the perfect crystal's volume, in the DFT code (8 atoms): 68 s on 8 vCPUs (AMD EPYC).", "RPBE single points on r²SCAN's structures, in the DFT code (32 atoms): 315 s on 16 vCPUs (Intel Xeon).", "LDA search for the perfect crystal's volume, in the DFT code (8 atoms): 42 s on 8 vCPUs (AMD EPYC).", "LDA single points on r²SCAN's structures, in the DFT code (32 atoms): 398 s on 16 vCPUs (Intel Xeon)."]}